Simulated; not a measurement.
{"property": "nucleation of a metal on a surface: a small cluster, flat against heaped", "metal": "Mn", "atoms": 3, "substrate": "Ti(0001)", "series": ["Mn clusters on Ti(0001), by the number of atoms", "Clusters of 3 atoms on Ti(0001), by the metal", "Clusters of 3 Mn atoms, by the substrate"], "slab": "The slab was cut from the bulk crystal, and its lowest 32 atoms are held. Its cell has 64 atoms.", "method": "Plane-wave PAW DFT, with a dipole correction, a 3×3 k-mesh and 0.15 eV of Gaussian smearing, from which the energies are extrapolated to none. PBEsol (cutoff 420 eV) chose the structures. r²SCAN+rVV10 (510 eV) and RPBE (420 eV) relaxed those again wherever they give a value, with no wider search. Each of these has its own lattice constant, with r²SCAN+rVV10's c/a. In the DFT code each final energy had a search for lower electronic states with collinear spins, which doesn't try every magnetic order. There is no spin–orbit, zero-point or thermal term, and no vibrations were calculated. The free atom is in each method's lowest state, which needn't be the real atom's.", "search": "The learned potentials PET-MAD-S v1.6.0 and PET-OMat-S v1.0.0 (with D3) relaxed 200 random, grown and altered starts, and any that split or came within 4.3 Å of its periodic image was dropped. PBEsol at 420 eV on a 2×2 k-mesh shifted off Γ began to relax 7 of their low structures, and went on with 7, of which 2 had the full settings. A potential also chose some of the relaxations' steps, but every structure here ends on DFT's own forces (at most 0.06 eV/Å, or 0.08 in the other relaxed methods). In r²SCAN+rVV10 the lone adatom is a lower one, at another site or spin than the one that is printed, from a separate search for its diffusion in the same cell. The clusters had no such search, so that is left out of the agreement on the binding's sign.", "definitions": "A cluster is heaped if an atom sits on top of others, or stands over 1.2 Å above one and clearly further from the slab, so an upright one counts. Any other is called flat, and can be tilted, puckered or even three-dimensional. Either may be a saddle. One under which a bond of the slab has parted counts apart, as reacted. Reactions, alloying and defects weren't searched for. But for their difference, the energies are of the lower of flat and heaped, and a positive binding is a gain.", "known_errors": "This method missed our own marks against measurements. In r²SCAN+rVV10, dimers' binding on metals had a median error of 47% (0.09 eV; always guessing the measured median gives 34%), too strong in 6 of 14, with the right sign in 10 of 11 changes over 0.1 eV. Lone atoms' binding, nearly all on metals, had a median error of 26% (0.53 eV; always guessing the measured median gives 15%), too strong in 21 of 26, with the right sign in 48 of 62 changes over 0.1 eV. Whether the flat cluster of six is the lower gave the observed wetting in 50 of 59 pairs, and wrongly said 'wets' in 9 and 'does not wet' in 0, while guessing that metals alone are wetted gets 50. No nitride, silica or passivated face was among these. A search of twice the effort from another seed, on 25 random pairs of this sort, ended over 0.1 eV lower for 8 of 129 structures and as much higher for 1 (by at most 1.2 eV, or 11% of that one's binding against free atoms). It found 6 forms that the first hadn't, and missed 3. With a denser mesh (and a metal one layer thicker) or a wider sheet, the binding per atom of 12 clusters of four against free atoms moved by at most 0.09 eV (2%). Heaped less flat moved by at most 0.11 eV (10% of its mean size), but for one case whose new search missed the lowest heap, by 2.0 eV.", "doubts": ["Some of these results are doubtful; see the notes after them."], "energies_eV": {"binding per atom, against lone adatoms": {"PBEsol": 0.27, "r²SCAN+rVV10": 0.13, "RPBE": 0.17}, "binding of the last atom, against a lone adatom": {"PBEsol": 0.6, "r²SCAN+rVV10": 0.24, "RPBE": 0.31}, "binding per atom, against free atoms": {"PBEsol": 3.96, "r²SCAN+rVV10": 3.21, "RPBE": 2.96}}, "agreement_on_the_sign": {"binding per atom, against lone adatoms": "all 2 methods agree"}, "changes_of_form": ["The methods' values for the flat cluster are of unlike magnetic states, whose atoms' moments sum to 8.3 μB in PBEsol, 12.1 μB in r²SCAN+rVV10 and 10.7 μB in RPBE."], "forms_not_found": {"heaped": "Of the heaped structures that PBEsol followed, 2 became flat."}, "reacted_over_the_lowest_intact_in_PBEsol_eV": -0.25, "structures_in_PBEsol": {"surface_cell_ang": [[11.6, 0.0], [5.8, 10.05]], "flat": {"shape": "planar", "raised_atoms": 0, "distances_between_neighbours_ang": [2.54, 2.54, 2.54], "each_atom's_nearest_in_the_slab_ang": ["Ti 2.36, Ti 2.45", "Ti 2.36, Ti 2.45", "Ti 2.36, Ti 2.45"], "heights_over_the_clean_slab's_highest_atom_but_H_ang": [1.7, 1.7, 1.7], "largest_move_of_a_slab_atom_but_H_ang": 0.28, "atoms'_Hirshfeld_moments_muB": [-2.7, -2.8, -2.8], "moment_of_the_cell_muB": 9.2, "work_function_eV": 4.25, "binding_within_the_cluster_lifted_off_and_frozen_eV": 2.66, "binding_of_that_frozen_cluster_to_the_slab_eV": 9.22, "distance_to_its_periodic_image_ang": 9.4, "atoms_from_its_middle_ang": ["Mn 0.69 1.29 0.00", "Mn 0.77 -1.25 0.00", "Mn -1.47 -0.04 0.00"], "nearest_slab_atoms_ang": ["Ti 1.49 2.55 -1.83", "Ti -2.95 0.01 -1.84", "Ti 1.47 -2.57 -1.83", "Ti 0.00 0.00 -1.96", "Ti -1.36 2.36 -1.48", "Ti 2.73 0.00 -1.48", "Ti -1.36 -2.37 -1.48"]}, "reacted": {"shape": "planar", "distances_between_neighbours_ang": [2.01, 2.39, 2.91], "each_atom's_nearest_in_the_slab_ang": ["Ti 1.78", "Ti 2.43, Ti 2.44, Ti 2.62, Ti 2.70, Ti 2.71", "Ti 2.33, Ti 2.34"], "heights_over_the_clean_slab's_highest_atom_but_H_ang": [1.67, -0.14, 1.37], "slab_bonds_parted": {"Ti–Ti": 11}, "largest_move_of_a_slab_atom_but_H_ang": 2.96, "atoms'_Hirshfeld_moments_muB": [0.0, 0.0, -0.1], "moment_of_the_cell_muB": 11.9, "work_function_eV": 3.93, "distance_to_its_periodic_image_ang": 9.2, "atoms_from_its_middle_ang": ["Mn 1.28 0.75 0.70", "Mn -0.07 -0.04 -1.11", "Mn -1.22 -0.71 0.40"], "nearest_slab_atoms_ang": ["Ti 2.76 1.61 1.18", "Ti -1.55 -2.48 -1.07", "Ti -2.92 -0.10 -1.07", "Ti 1.13 -2.13 -0.79", "Ti -1.28 2.05 -0.79", "Ti 1.42 2.49 -1.07", "Ti 2.87 -0.01 -1.06", "Ti 1.29 0.74 -3.21", "Ti -0.14 -1.68 -3.25", "Ti -1.53 0.73 -3.25"]}}, "lone_adatom": {"binding_against_the_free_atom_eV": {"PBEsol": 3.69, "r²SCAN+rVV10": 3.08, "RPBE": 2.79}, "in_PBEsol": {"each_atom's_nearest_in_the_slab_ang": ["Ti 2.21, Ti 2.21, Ti 2.24"], "heights_over_the_clean_slab's_highest_atom_but_H_ang": [1.41], "largest_move_of_a_slab_atom_but_H_ang": 0.18, "atoms'_Hirshfeld_moments_muB": [-0.1], "moment_of_the_cell_muB": 12.9, "work_function_eV": 4.37}}, "free_atom's_unpaired_electrons": {"PBEsol": 5.0, "r²SCAN+rVV10": 5.0, "RPBE": 5.0}, "clean_slab_in_PBEsol": {"work_function_eV": 4.47}, "other_runs": "Those of the lone adatom, the clean slab and the other references are in this pair's record of two atoms, and each smaller cluster's in its own.", "notes_on_the_results": {"doubts": ["Under the lone adatom, the slab's own moment changed by -4 μB in PBEsol.", "Under the flat cluster of 2, the slab's own moment changed by -8 μB in PBEsol.", "With 3 Mn a reacted structure lies lower in PBEsol, so the intact ones that the energies use are only metastable.", "The program questioned the state or energy of the lone adatom in PBEsol (unconfirmed_state), the flat cluster of 2 in PBEsol (unconfirmed_state), the flat cluster in PBEsol (unconfirmed_state) and the clean slab in PBEsol (unconfirmed_state).", "The clean slab is magnetic in PBEsol, r²SCAN+rVV10 and RPBE, which may be an artefact, and the energies there include whatever of that magnetism the metal quenches."]}, "run_times": ["search for a cluster's structures on the learned potential PET-MAD-S v1.6.0 (67 atoms): 375 s on 8 vCPUs (AMD EPYC).", "search for a cluster's structures on the learned potential PET-OMat-S v1.0.0 (67 atoms): 393 s on 8 vCPUs (AMD EPYC).", "PBEsol points of a first look at a cluster (first steps chosen on PET-MAD-S v1.6.0, corrected to them), in the DFT code, 4 runs (67 atoms): 646 to 1,381 s each on 8 vCPUs (AMD EPYC, AMD EPYC 9755, Intel Xeon).", "PBEsol points of a first look at a cluster (first steps chosen on PET-OMat-S v1.0.0, corrected to them), in the DFT code, 3 runs (67 atoms): 555 to 764 s each on 8 vCPUs (AMD EPYC, Intel Xeon).", "PBEsol points that relax a cluster (first steps chosen on PET-MAD-S v1.6.0, corrected to them), in the DFT code, 4 runs (67 atoms): 579 to 1,797 s each on 8 vCPUs (AMD EPYC, AMD EPYC 9755, Intel Xeon).", "PBEsol points that relax a cluster (first steps chosen on PET-OMat-S v1.0.0, corrected to them), in the DFT code, 2 runs (67 atoms): 1,845 to 6,085 s each on 8 vCPUs (Intel Xeon).", "PBEsol points that relax a cluster, with the search for lower states (first steps chosen on PET-OMat-S v1.0.0, corrected to them), in the DFT code (67 atoms): 1,229 s on 16 vCPUs (AMD EPYC).", "PBEsol points that relax a cluster, with the search for lower states (first steps chosen on PET-MAD-S v1.6.0, corrected to them), in the DFT code (67 atoms): 2,573 s on 16 vCPUs (AMD EPYC).", "r²SCAN+rVV10 points that relax a cluster, with the search for lower states (first steps chosen on PET-OMat-S v1.0.0, corrected to them), in the DFT code (67 atoms): 1,451 s on 16 vCPUs (AMD EPYC).", "RPBE points that relax a cluster, with the search for lower states (first steps chosen on PET-OMat-S v1.0.0, corrected to them), in the DFT code (67 atoms): 909 s on 16 vCPUs (AMD EPYC).", "PBEsol single points of a cluster lifted off its slab, with the search for lower states, in the DFT code (3 atoms): 56 s on 8 vCPUs (Intel Xeon)."]}